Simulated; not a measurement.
{"series": "Adsorption of the hydrides of C, N, O and F on Cu(100), with half a layer of Cl in fourfold hollows (c(2×2))", "what_changes": "the element", "about": "These values are gathered from the members' own records, and the series may have further members that aren't given here. A pair of members is compared in the methods that have both. The methods disagree on it if two put it in opposite orders, each by more than any stated margin, and it's otherwise too close to tell if one is within that margin. Signs are counted likewise. A percentage is null where the mean size is within the margin. Agreement between methods doesn't show that they're right.", "quantities": [{"quantity": "adsorption energy, in eV", "methods_and_checks": ["Plane-wave PAW DFT, with one adsorbate in a periodic slab's cell. A learned potential proposed the poses, r²SCAN+rVV10 relaxed the best, and the other functionals took its lowest structure, which they relaxed again on metals and left as it was elsewhere, so another form may be lower in them. Each value is for the lowest structure found in which the adsorbate stays whole, counted from the clean slab and the free adsorbate, and is negative for binding. A member that reacted in every start, or in effect in its lowest structure, is missing. Reactions weren't searched for and no barrier was calculated, so a member with no remark on a lower product may be only metastable too. Members can also differ in their cell, as each one's coverage shows, and unlike surfaces in their slab's thickness and in how fully they're ended."], "members": [{"member": "CH4", "note": "1.0 per nm²; no bond to the surface; its class is unchecked against measurements", "r²SCAN+rVV10": -0.13, "rev-vdW-DF2": -0.12, "vdW-DF2": -0.14}, {"member": "NH3", "note": "1.0 per nm²; no bond to the surface; its class is unchecked against measurements", "r²SCAN+rVV10": -0.17, "rev-vdW-DF2": -0.15, "vdW-DF2": -0.19}, {"member": "H2O", "note": "1.0 per nm²; no bond to the surface; its class is unchecked against measurements", "r²SCAN+rVV10": -0.17, "rev-vdW-DF2": -0.14, "vdW-DF2": -0.17}, {"member": "HF", "note": "1.0 per nm²; hydrogen-bonded; its class is unchecked against measurements; its own record has a doubt", "r²SCAN+rVV10": -0.17, "rev-vdW-DF2": -0.14, "vdW-DF2": -0.18}], "agreement": {"margin": 0.05, "all methods": {"on_each_member's_sign": {"agree": 4, "disagree": 0}, "on_each_pair's_order": {"agree": 0, "disagree": 0, "too_close_to_tell": 6}}, "rev-vdW-DF2 against r²SCAN+rVV10": {"on_each_member's_sign": {"agree": 4, "disagree": 0}, "on_each_pair's_order": {"agree": 0, "disagree": 0, "too_close_to_tell": 6}, "mean_difference": 0.0225, "mean_absolute_difference_as_percent_of_the_mean_size": 14.1, "mean_absolute_difference_in_changes_between_members_as_percent_of_their_mean_size": null}, "vdW-DF2 against r²SCAN+rVV10": {"on_each_member's_sign": {"agree": 4, "disagree": 0}, "on_each_pair's_order": {"agree": 0, "disagree": 0, "too_close_to_tell": 6}, "mean_difference": -0.01, "mean_absolute_difference_as_percent_of_the_mean_size": 6.2, "mean_absolute_difference_in_changes_between_members_as_percent_of_their_mean_size": null}}}]}